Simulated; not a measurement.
{"formula": "CaCu3Al2", "space_group": "Cmmm", "property": "plasma frequency and Fermi velocity", "method": {"name": "r²SCAN", "program": "The DFT code and BoltzTraP2 26.3.1", "known_error": "In our tests on 28 metals, its plasma frequencies missed the measured ones by 13% in the median and were mostly too high, most of all in the magnets Fe and FeSn, at 1.7 and 2.6 times the measured."}, "notes": ["BoltzTraP2 interpolated the bands from 910 irreducible k-points. The sums over the Fermi surface are at 300 K, without spin–orbit coupling. The plasma frequency is Drude's, unscreened. All electrons are taken to have one mean free path λ, which isn't calculated. Correlations that make electrons heavier are left out."], "caution": "The crystal's structure or ground state is in some doubt; see the notes after the results.", "structure": {"cell": {"a": 5.261, "b": 8.933, "c": 4.099}, "sites": [["Ca", "2a", 0, 0, 0], ["Cu", "2c", 0.5, 0, 0.5], ["Cu", "4i", 0, 0.335, 0], ["Al", "4f", 0.25, 0.25, 0.5]], "relaxed_in": "r²SCAN", "starting_structure": "a guess, made by putting other elements into another crystal's structure, and relaxing or resizing it with learned potentials"}, "values": {"plasma_frequency_eV": 5.73, "rms_fermi_velocity_1e5_m_per_s": 7.34, "resistivity_times_mean_free_path_1e-16_ohm_m2": 11.9, "lowest_plasma_frequency_eV": 5.27, "highest_plasma_frequency_eV": 6.5, "resistivity_times_mean_free_path_along_best_axis_1e-16_ohm_m2": 9.39, "resistivity_times_mean_free_path_along_worst_axis_1e-16_ohm_m2": 13.9}, "ground_state": {"method": "r²SCAN", "program": "dft", "energy_above_hull_meV_per_atom": 12, "magnetic_order": "none"}, "notes_on_the_results": {"notes": ["The plasma frequency is 6.50 eV along c, 5.31 along a and 5.27 along b, with a root mean square of 5.73. On their own k-mesh, these sums have 0.37 states per eV and atom at the Fermi level.", "The resistivity times λ is 9.39 × 10⁻¹⁶ Ω m² along c, 13.7 along a and 13.9 along b, with a harmonic mean of 11.9.", "The remaining notes are on the crystal's structure and ground state.", "Learned potentials relaxed some other structures of this formula and put them higher, and DFT didn't calculate them, so one may still be lower."]}, "run_times": {"this_property": ["r²SCAN single point with band energies (6 atoms, 504 k-points, bands at 135 k-points): 12 s on 4 vCPUs (AMD EPYC).", "r²SCAN single point with band energies, 4 runs (6 atoms, 504 k-points): from 7 s (bands at 347 k-points) to 11 s (bands at 910 k-points) on 16 vCPUs (AMD EPYC), summing to 34 s.", "BoltzTraP2, band interpolation and Boltzmann transport, 3 runs (6 atoms, 4 bands): from 10 s (135 irreducible k-points) to 14 s (910 irreducible k-points) on 4 vCPUs (AMD EPYC), summing to 36 s.", "Together these used 12 vCPU-minutes."]}}